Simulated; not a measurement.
{"property": "nucleation of a metal on a surface: a small cluster, flat against heaped", "metal": "Mg", "atoms": 4, "substrate": "bare TaC(100)", "series": ["Mg clusters on bare TaC(100), by the number of atoms", "Clusters of 4 atoms on bare TaC(100), by the metal", "Clusters of 4 Mg atoms, by the substrate"], "slab": "The slab was cut from the bulk crystal, with 4 atomic layers. The lowest 2 are held at the bulk's places. Its cell has 104 atoms. ", "method": "Plane-wave PAW DFT, with a dipole correction, a 3×3 k-mesh and 0.15 eV of Gaussian smearing, from which the energies are extrapolated to none. r²SCAN+rVV10 (cutoff 450 eV) chose the structures. RPBE (420 eV) and PBEsol (420 eV) relaxed those again wherever they give a value, with no wider search. All are on r²SCAN+rVV10's lattice. In the DFT code each final energy had a search for lower electronic states with collinear spins, which doesn't try every magnetic order. There is no spin–orbit, zero-point or thermal term, and no vibrations were calculated. The free atom is in each method's lowest state, which needn't be the real atom's.", "search": "The learned potentials PET-MAD-S v1.6.0 and PET-OMat-S v1.0.0 (with D3) and a third one relaxed 486 random, grown and altered starts, and any that split or came within 4.3 Å of its periodic image was dropped. r²SCAN+rVV10 at 450 eV on a 2×2 k-mesh shifted off Γ began to relax 13 of their low structures, and went on with 2, of which 1 had the full settings. A potential also chose some of the relaxations' steps, but every structure here ends on DFT's own forces (at most 0.06 eV/Å, or 0.08 in the other relaxed methods).", "definitions": "A cluster is heaped if an atom sits on top of others, or stands over 1.2 Å above one and clearly further from the slab, so an upright one counts. Any other is called flat, and can be tilted, puckered or even three-dimensional. Either may be a saddle. One under which a bond of the slab has parted counts apart, as reacted. Reactions, alloying and defects weren't searched for. But for their difference, the energies are of the lower of flat and heaped, and a positive binding is a gain.", "known_errors": "This method missed our own marks against measurements. In r²SCAN+rVV10, dimers' binding on metals had a median error of 47% (0.09 eV; always guessing the measured median gives 34%), too strong in 6 of 14, with the right sign in 10 of 11 changes over 0.1 eV. Lone atoms' binding, nearly all on metals, had a median error of 26% (0.53 eV; always guessing the measured median gives 15%), too strong in 21 of 26, with the right sign in 48 of 62 changes over 0.1 eV. Whether the flat cluster of six is the lower gave the observed wetting in 50 of 59 pairs, and wrongly said 'wets' in 9 and 'does not wet' in 0, while guessing that metals alone are wetted gets 50. No nitride, silica or passivated face was among these. A search of twice the effort from another seed, on 25 random pairs of this sort, ended over 0.1 eV lower for 8 of 129 structures and as much higher for 1 (by at most 1.2 eV, or 11% of that one's binding against free atoms). It found 6 forms that the first hadn't, and missed 3. With a denser mesh (and a metal one layer thicker) or a wider sheet, the binding per atom of 12 clusters of four against free atoms moved by at most 0.09 eV (2%). Heaped less flat moved by at most 0.11 eV (10% of its mean size), but for one case whose new search missed the lowest heap, by 2.0 eV.", "energies_eV": {"binding per atom, against lone adatoms": {"r²SCAN+rVV10": 0.62, "RPBE": 0.57, "PBEsol": 0.57}, "binding of the last atom, against a lone adatom": {"r²SCAN+rVV10": 0.94, "RPBE": 0.89, "PBEsol": 0.89}, "energy per atom over the bulk metal": {"r²SCAN+rVV10": -0.08, "RPBE": 0.1, "PBEsol": -0.07}, "binding per atom, against free atoms": {"r²SCAN+rVV10": 1.89, "RPBE": 1.23, "PBEsol": 1.78}, "binding against two clusters, of 2 and 2 atoms": {"r²SCAN+rVV10": 1.03, "RPBE": 1.01, "PBEsol": 1.0}}, "agreement_on_the_sign": {"binding per atom, against lone adatoms": "all 3 methods agree"}, "forms_not_found": {"heaped": "Of the heaped structures that r²SCAN+rVV10 followed, 3 became flat."}, "structures_in_r²SCAN+rVV10": {"surface_cell_ang": [[11.35, 0.0], [0.0, 11.35]], "flat": {"shape": "planar", "raised_atoms": 0, "distances_between_neighbours_ang": [3.06, 3.06, 3.06, 3.06], "each_atom's_nearest_in_the_slab_ang": ["C 2.19", "C 2.19", "C 2.19", "C 2.19"], "heights_over_the_clean_slab's_highest_atom_but_H_ang": [2.14, 2.14, 2.14, 2.14], "largest_move_of_a_slab_atom_but_H_ang": 0.08, "atoms'_Hirshfeld_moments_muB": [0.0, 0.0, 0.0, 0.0], "moment_of_the_cell_muB": 0.0, "work_function_eV": 3.66, "binding_within_the_cluster_lifted_off_and_frozen_eV": 0.48, "binding_of_that_frozen_cluster_to_the_slab_eV": 7.1, "distance_to_its_periodic_image_ang": 7.2, "atoms_from_its_middle_ang": ["Mg 0.43 -2.12 0.00", "Mg 2.12 0.43 0.00", "Mg -0.43 2.12 0.00", "Mg -2.12 -0.43 0.00"], "nearest_slab_atoms_ang": ["C -0.43 2.19 -2.19", "C 0.44 -2.19 -2.19", "C -2.19 -0.44 -2.19", "C 2.19 0.44 -2.19", "Ta 0.00 0.00 -2.30", "Ta 1.76 2.65 -2.24", "Ta 2.65 -1.76 -2.24", "Ta -2.65 1.76 -2.24", "Ta -1.76 -2.65 -2.24", "Ta -4.39 -0.88 -2.28", "Ta 4.39 0.88 -2.28", "Ta -0.88 4.39 -2.29", "Ta 0.88 -4.39 -2.28"]}}, "lone_adatom": {"binding_against_the_free_atom_eV": {"r²SCAN+rVV10": 1.28, "RPBE": 0.66, "PBEsol": 1.21}, "in_r²SCAN+rVV10": {"each_atom's_nearest_in_the_slab_ang": ["C 2.18"], "heights_over_the_clean_slab's_highest_atom_but_H_ang": [2.14], "largest_move_of_a_slab_atom_but_H_ang": 0.07, "bader_charge_e": 0.77, "atoms'_Hirshfeld_moments_muB": [0.0], "moment_of_the_cell_muB": 0.0, "work_function_eV": 3.76}}, "free_atom's_unpaired_electrons": {"r²SCAN+rVV10": 0.0, "RPBE": 0.0, "PBEsol": 0.0}, "bulk_metal_cohesive_energy_eV": {"r²SCAN+rVV10": 1.82, "RPBE": 1.33, "PBEsol": 1.72}, "clean_slab_in_r²SCAN+rVV10": {"work_function_eV": 3.57}, "other_runs": "Those of the lone adatom, the clean slab and the other references are in this pair's record of two atoms, and each smaller cluster's in its own.", "run_times": ["relaxations with a learned potential, and not DFT, 4 runs (108 atoms): 1 to 18 s each on one shared H100.", "search for a cluster's structures on the learned potential PET-MAD-S v1.6.0 (108 atoms): 419 s on 8 vCPUs (AMD EPYC).", "search for a cluster's structures on the learned potential PET-OMat-S v1.0.0 (108 atoms): 586 s on 8 vCPUs (AMD EPYC).", "r²SCAN+rVV10 points of a first look at a cluster, in the DFT code, 4 runs (108 atoms): 12 to 13 s each on one H100.", "r²SCAN+rVV10 points of a first look at a cluster (first steps chosen on PET-OMat-S v1.0.0, corrected to them), in the DFT code, 6 runs (108 atoms): 18 to 20 s each on one H100.", "r²SCAN+rVV10 points of a first look at a cluster (first steps chosen on PET-MAD-S v1.6.0, corrected to them), in the DFT code, 3 runs (108 atoms): 20 to 21 s each on one H100.", "r²SCAN+rVV10 points that relax a cluster (first steps chosen on PET-MAD-S v1.6.0, corrected to them), in the DFT code (108 atoms): 32 s on one H100.", "r²SCAN+rVV10 points that relax a cluster, with the search for lower states (first steps chosen on PET-MAD-S v1.6.0, corrected to them), in the DFT code (108 atoms): 60 s on one H100.", "RPBE points that relax a cluster, with the search for lower states (first steps chosen on PET-MAD-S v1.6.0, corrected to them), in the DFT code (108 atoms): 37 s on one H100.", "PBEsol points that relax a cluster, with the search for lower states (first steps chosen on PET-MAD-S v1.6.0, corrected to them), in the DFT code (108 atoms): 36 s on one H100.", "r²SCAN+rVV10 single points of a cluster lifted off its slab, with the search for lower states, in the DFT code (4 atoms): 11 s on one H100."]}